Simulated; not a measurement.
{"formula": "Ge3Se2I2", "space_group": "C2/m", "property": "effective masses", "method": {"name": "r²SCAN+rVV10 without spin–orbit coupling or phonons, as the bare bands' conductivity masses, averaged over each edge's carriers at 300 K", "program": "The DFT code and BoltzTraP2 26.3.1", "known_error": "In our tests against HSE06 with spin–orbit coupling, r²SCAN's mean masses were 8% off for the electrons of 12 semiconductors and 13% off for the holes of nine, which were mostly too light."}, "notes": ["The layers lie in the ab plane.", "A carrier's mass is the harmonic mean over directions.", "The distance to the next band is the least at one k-point, among the states within 0.1 eV of the edge.", "Spin–orbit coupling on its heavy atoms can change the masses markedly.", "Coordinates of k are in the reciprocal axes of the conventional cell."], "caution": "The crystal's structure or ground state is in some doubt; see the notes after the results.", "structure": {"cell": {"a": 13.218, "b": 4.061, "c": 7.563, "beta": 98.97}, "sites": [["Ge", "2a", 0, 0, 0], ["Ge", "4i", 0.2528, 0, 0.7944], ["Se", "4i", 0.3706, 0, 0.096], ["I", "4i", 0.1163, 0, 0.3662]], "relaxed_in": "r²SCAN+rVV10", "starting_structure": "a guess, made by putting other elements into a known structure and scaling its cell"}, "values": {"electron_mass_mₑ": 0.25, "electron_masses_by_direction_mₑ": {"along b": 0.15, "at 4° from a": 0.18, "at 4° from the normal to the ab plane": 8.4}, "electron_mass_within_layers_mₑ": 0.17, "electron_density_of_states_mass_mₑ": 0.65, "effective_density_of_conduction_states_at_300_K_per_cm3": 1.3e+19, "conduction_bottom_at": "zone-boundary point k = (1, 0, −0.5)", "distance_to_the_next_conduction_band_eV": 0.18, "hole_mass_mₑ": 0.2, "hole_masses_by_direction_mₑ": {"along b": 0.09, "at 7° from [101]": 0.35, "at 23° from [10−1]": 0.98}, "hole_mass_within_layers_mₑ": 0.15, "hole_density_of_states_mass_mₑ": 0.38, "effective_density_of_valence_states_at_300_K_per_cm3": 5.9e+18, "valence_top_at": "zone-boundary point k = (1, 0, 0)", "distance_to_the_next_valence_band_eV": 0.66}, "ground_state": {"method": "r²SCAN+rVV10", "program": "dft", "energy_above_hull_meV_per_atom": 61, "magnetic_order": "none"}, "notes_on_the_results": {"notes": ["The remaining notes are on the crystal's structure and ground state.", "At its size, the gap in r²SCAN+rVV10 is typically 20 to 40% too narrow, by our tests, and can be under half the real one."]}, "run_times": {"this_property": ["r²SCAN+rVV10 single point with band energies, 5 runs (7 atoms, 120 k-points): from 7 s (bands at 82 k-points) to 16 s (bands at 290 k-points) on 16 vCPUs (Intel Xeon), summing to 60 s.", "r²SCAN+rVV10 single point with band energies (7 atoms, 120 k-points, bands at 1 k-point): 17 s on 4 vCPUs (Intel Xeon).", "BoltzTraP2, band interpolation and Boltzmann transport (7 atoms, 3 bands, 603 irreducible k-points): 5 s on 4 vCPUs (AMD EPYC).", "Together these used 17 vCPU-minutes."]}}